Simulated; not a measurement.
{"title": "Diffusion of Cd through V₂AlC, as an interstitial", "series": ["Cd in conducting carbides, between the sites", "Guests in V₂AlC, between the sites"], "method": "Plane-wave PAW DFT in our DFT code, in a neutral periodic cell of the ideal crystal, of fixed size, at 0 K, with no zero-point energy or spin–orbit coupling. The learned potential PET-OMat-S 1.0 proposed starting structures, and gives none of the values. r²SCAN relaxed them with quicker settings: a 2×2×2 k-mesh, a smearing of 0.2 eV, coarser grids, larger cores for a host's late metals, and plane waves that fade out around 390 eV. r²SCAN's energies are single points at those structures, on a 6×6×5 mesh (interpolated from a coarser one) with that cutoff at 390 eV and a search for lower electronic and magnetic states, and are extrapolated from a smearing of 0.1 eV to none. PBEsol, RPBE and optB86b-vdW gave single points on the coarse mesh, with spin only where r²SCAN has moments and with those structures stretched to each one's own lattice, and take r²SCAN's correction for the mesh.", "search": "The potential found 30 forms and tried 108 paths between them. r²SCAN then made 19 relaxations, screened the saddles that could matter by single points, and made 7 climbing-image elastic bands, from bent starts. No saddle's vibrations were calculated. The search lets the guest push out a host atom that stays near, but adds no other defect to the ideal crystal. This is diffusion through the perfect lattice, while in a real film grain boundaries are often much faster.", "definitions": "The migration barrier is the highest saddle of the lowest path found on which the guest can travel without end, over the defect's lowest form. The highest saddle over the guest's own element is the solution energy plus the barrier. The guest comes from hexagonal close-packed Cd. The host's formation energy takes its carbon from diamond. A relaxation volume is by how much the defect would swell the crystal at a fixed shape (which the bulk modulus also assumes), and directions are on the conventional cell's three axes.", "known_errors": "Interstitials' barriers in compounds haven't been checked against measurements. In tests, a final mesh 1.6 times as dense moved 9 barriers by 0.01 eV on average (0.4% of their size, and 0.03 eV at most), and 21 vacancies' formation energies by 0.03 eV on average (1.4% of their size, and 0.13 eV at most). Cells of twice the size moved 14 barriers by 0.09 eV on average (3.0% of their size, and 0.39 eV at most), and 12 vacancies' formation energies by 0.07 eV on average (2.3% of their size, and 0.29 eV at most). VASP in our DFT code's place moved 7 barriers by 0.01 eV on average (0.3% of their size, and 0.02 eV at most), and 4 vacancies' formation energies by 0.01 eV on average (0.3% of their size, and 0.02 eV at most). The search can miss a lower path or form. Of 53 routes that a test searched again, twice as hard and with other potentials, 4 ended with a saddle or a resting form over 0.1 eV lower, and 2 with one that much higher, by up to 23% of the barrier. ", "host": {"name": "V₂AlC", "structure": "layered MAX phase", "space_group": "P6_3/mmc (194)", "r²SCAN lattice constants, Å": [2.886, 2.886, 13.119], "r²SCAN bulk modulus, GPa": 185, "supercell": "128 sites, at least 11.54 Å from their images", "formation energy, eV per atom": {"r²SCAN": -0.62, "PBEsol": -0.58, "RPBE": -0.56, "optB86b-vdW": -0.57}}, "values": {"migration barrier, eV": {"r²SCAN": 0.27, "PBEsol": 0.21, "RPBE": 0.32, "optB86b-vdW": 0.26}, "solution energy, eV": {"r²SCAN": 4.82, "PBEsol": 4.63, "RPBE": 4.57, "optB86b-vdW": 4.49}, "highest saddle over the guest's own element, eV": {"r²SCAN": 5.09, "PBEsol": 4.83, "RPBE": 4.88, "optB86b-vdW": 4.75}, "directions": "That barrier is for travel within the (0 0 1) plane or any equivalent.", "migration barrier in all three dimensions (an upper bound), eV": {"r²SCAN": 8.02, "PBEsol": 7.94, "RPBE": 7.55, "optB86b-vdW": 7.78}, "agreement": "r²SCAN, PBEsol, RPBE and optB86b-vdW put the migration barrier from 0.21 to 0.32 eV, a spread of 41% of r²SCAN's value."}, "rates": {"about": "Each is log₁₀ of a rate in s⁻¹, as ν exp(−E/kT) with that functional's energy. ν is 1.5 THz, the frequency in a sine-shaped well of the limiting hop's r²SCAN height, length and mass. That leaves out the entropy and the number of equivalent hops, which can add two or more decades, and an error of 0.1 eV is 0.75 decades at 400 °C. Where the barrier is under a few kT, this law doesn't hold.", "one interstitial's passages over the highest saddle": {"100 °C": {"r²SCAN": 8.6, "PBEsol": 9.4, "RPBE": 7.9, "optB86b-vdW": 8.6}, "400 °C": {"r²SCAN": 10.2, "PBEsol": 10.6, "RPBE": 9.8, "optB86b-vdW": 10.2}, "800 °C": {"r²SCAN": 10.9, "PBEsol": 11.2, "RPBE": 10.7, "optB86b-vdW": 10.9}}}, "the lowest form, in r²SCAN": {"form": "The guest is on a site of Al, 0.02 Å from its centre. An atom of Al (3.3 Å from the guest) lies off the sites, 2.26 Å from an atom of Al.", "guest's nearest atoms' distances, Å": {"V": [2.75, 2.75, 2.77, 2.77, 2.77, 2.77], "Al": [2.87, 2.87, 2.96, 2.96, 3.02, 3.02, 3.33]}, "guest's moment, μB": 0.0, "relaxation volume, Å³": 21.0, "atoms around the guest (x y z from it, Å)": "V -1.49 0.86 2.15; V -1.49 0.86 -2.15; V 1.45 0.87 2.19; V 1.45 0.87 -2.19; V -0.03 -1.69 -2.19; V -0.03 -1.69 2.19; Al 1.43 -2.49 0.00; Al 2.87 0.00 0.00; Al 1.54 2.53 0.00; Al -1.42 -2.60 0.00; Al -2.96 -0.59 0.00; Al -0.97 2.86 0.00; Al -2.88 1.67 0.00"}, "the highest saddle, in r²SCAN": {"on a hop in which": "an atom of Al moves 1.81 Å and the guest moves 1.46 Å", "guest's nearest atoms' distances, Å": {"Al": [2.29, 2.29, 2.43], "V": [2.63, 2.63, 2.74, 2.74, 2.94, 2.94]}, "guest's moment, μB": 0.0, "relaxation volume, Å³": 21.8, "atoms around the guest (x y z from it, Å)": "Al 1.73 -1.50 0.00; Al -1.05 2.04 0.00; Al -1.89 -1.53 0.00; V 1.34 0.45 -2.22; V 1.34 0.45 2.22; V -1.63 0.45 -2.15; V -1.63 0.45 2.15; V -0.14 -2.03 -2.13; V -0.14 -2.03 2.13; Al 2.70 1.29 0.00; C -0.15 -0.37 -3.28; C -0.15 -0.37 3.28"}, "path": {"about": "Energies here are r²SCAN's with the quicker settings, over form A, which is the lowest with the final ones. These hops can be repeated without end, and each round advances the guest by 2.5 Å along [2 1 0] on average.", "forms": {"A": {"energy, eV": 0.0, "form": "The guest is on a site of Al, 0.02 Å from its centre. An atom of Al (3.3 Å from the guest) lies off the sites, 2.26 Å from an atom of Al."}, "B": {"energy, eV": 0.1, "form": "The guest is on a site of Al, 0.6 Å from its centre. An atom of Al (2.3 Å from the guest) lies off the sites, 2.25 Å from an atom of Al."}, "C": {"energy, eV": 0.21, "form": "The guest lies off the sites, 1.66 Å from the nearest. Empty or shared site: Al (1.7 Å from the guest). An atom of Al lies off the sites, 2.3 Å from the guest."}}, "hops": [{"from": "B", "to": "C", "in which": "an atom of Al moves 1.81 Å and the guest moves 1.46 Å", "top, eV": 0.26}, {"from": "C", "to": "B", "in which": "an atom of Al moves 1.81 Å and the guest moves 1.46 Å", "top, eV": 0.26}]}, "run_times": ["r²SCAN relaxation of the perfect supercell, in our DFT code (128 atoms): 65 s on 16 vCPUs (AMD EPYC).", "r²SCAN single points at the full cutoff, on the fine mesh with a search for lower electronic states, and on the coarse mesh, in our DFT code (128 atoms): 1,558 s on 16 vCPUs (AMD EPYC).", "single points in PBEsol, RPBE, optB86b-vdW, in our DFT code (128 atoms): 207 s on 8 vCPUs (AMD EPYC).", "relaxations of a reference crystal or molecule in each functional, in our DFT code, 10 runs (1 to 8 atoms): 4 to 51 s each on 8 vCPUs (AMD EPYC, AMD EPYC 9755, Intel Xeon, Intel Xeon 6975P-C).", "a search for forms and paths with the learned potential PET-OMat-S 1.0, which only proposes structures (129 atoms): 2,060 s on 8 vCPUs (AMD EPYC).", "a stretch of the search for the lowest path, which is many r²SCAN relaxations and elastic bands, in our DFT code (129 atoms): 292 s on one H100.", "r²SCAN single points at the full cutoff, on the fine mesh with a search for lower electronic states, and on the coarse mesh, in our DFT code, 5 runs (129 atoms): 54 to 76 s each on one H100.", "single points in PBEsol, RPBE, optB86b-vdW, in our DFT code (129 atoms): 48 s on one H100."]}